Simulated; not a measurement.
{"property": "how strain changes a point defect's energies", "host": "zinc-blende GaSb", "formula": "GaSb", "defect": "Zn on a site of Ga", "symbol": "Zn_Ga", "method": "Plane-wave PAW DFT, in a supercell of 256 sites with one k-point away from Γ, Gaussian smearing of 0.01 eV and no symmetry, at 0 K and without vibrations, dispersion or spin–orbit coupling. Each charge starts from its own lowest site, structure and spin, which a search of many sites, rebonded shapes and random moves had found in r²SCAN and HSE06, without strain and with an older build. HSE06 relaxed the atoms to 0.005 eV/Å without strain, and to 0.01 at each strain of the series. DD-r²SCAN and r²SCAN each moved the atoms again, without strain. Each method has its own lattice and elastic constants, and its cutoff's middle is 390 eV in HSE06, 450 eV in DD-r²SCAN and 450 eV in r²SCAN. DD-r²SCAN is a dielectric-dependent global hybrid on r²SCAN, whose 6.5% of exact exchange is the inverse of r²SCAN's optical permittivity. Each relaxed cell was searched for lower electronic states. A strained one starts from the unstrained structure and magnetic order, so another form may come lower under strain. Dipoles come from the stress less the perfect supercell's, averaged over the defect's own symmetry. Charged formation energies have Kumagai and Oba's correction, with r²SCAN's static permittivity and its slope in the strain. Their dipoles take the band edge's own slope, in place of the program's estimated offset.", "known_error": "Against measurements, and as a share of their mean size, HSE06 missed the volumes of 12 dopants in Si, Ge, GaAs and diamond by 20% on average, the pressure shifts of 16 levels in Si, Ge, GaAs and InP by 19%, and the traceless dipoles of 6 defects in Si and diamond by 26%, with every clear sign right. Most of those levels' shifts are largely the band's own. No other host was checked, and so no oxide or nitride.", "definitions": "Strain and stress are positive in tension. The conventional cell's a lies along x and its b in the plane of x and y, and tensors are listed as xx, yy, zz, yz, xz and xy. The elastic dipole is minus the formation energy's slope in the strain, with the atoms' chemical potentials fixed. The relaxation volume is that energy's slope in the pressure, where 1 Å³ is 6.24 meV/GPa. It's the crystal's change of volume at a fixed number of sites. An atom's listed neighbours are only its nearest, and may leave out bonds that are over about a tenth longer. A charged defect's values depend on where its electrons go, and have the Fermi level tied to the valence band's top unless they name the conduction band. Where a strain splits either edge, dipoles and slopes take its mean, while the series takes the highest valence state and the lowest conduction one. Under biaxial strain the crystal is a film on the named plane with a free face, and under uniaxial stress a bar along the named direction with free sides, both by linear elasticity.", "notes": [], "host_crystal": {"space_group": "F-43m", "a_b_c_Å": {"HSE06": [6.141, 6.141, 6.141], "DD-r²SCAN": [6.122, 6.122, 6.122], "r²SCAN": [6.132, 6.132, 6.132]}, "volume_per_atom_Å3": {"HSE06": 28.94, "DD-r²SCAN": 28.68, "r²SCAN": 28.82}, "bulk_modulus_GPa": {"HSE06": 54, "DD-r²SCAN": 55, "r²SCAN": 54}, "elastic_constants_in_HSE06_GPa": {"C11": 87, "C12": 37, "C44": 44}, "band_gap_eV": {"HSE06": 0.73, "DD-r²SCAN": 0.73, "r²SCAN": 0.42}, "gap_under_pressure_meV_per_GPa": {"HSE06": 153.1, "DD-r²SCAN": 145.1, "r²SCAN": 141.1}, "dipole_to_add_per_unit_charge_for_the_conduction_band_in_HSE06_eV": [8.2, 8.2, 8.2, 0.0, 0.0, 0.0]}, "states": [{"charge": -1, "net_spin_μB": 0, "structure_in_HSE06": {"point_group_within_0.04_Å": "-43m", "in_words": "One Zn has 4 Sb at 2.63 Å, and lies on a site of Ga, which in the perfect crystal has 4 neighbours at a mean 2.66 Å.", "nearest_atoms_Å": ["Zn 0.00 0.00 0.00", "Sb -1.52 -1.52 -1.52", "Sb 1.52 1.52 -1.52", "Sb 1.52 -1.52 1.52", "Sb -1.52 1.52 1.52"]}, "Bader_charges_and_volumes_in_HSE06": "Zn +0.38 e and 18.4 Å³; the perfect host's Ga +0.44 e and 20.6 Å³; the perfect host's Sb -0.44 e and 37.3 Å³", "elastic_dipole_eV": {"HSE06": [-0.7, -0.7, -0.7, 0.0, 0.0, 0.0], "DD-r²SCAN": [-0.9, -0.9, -0.9, 0.0, 0.0, 0.0], "r²SCAN": [-1.1, -1.1, -1.1, 0.0, 0.0, 0.0]}, "relaxation_volume_Å3": {"HSE06": -2.0, "DD-r²SCAN": -2.7, "r²SCAN": -3.2}, "relaxation_volume_with_the_Fermi_level_at_the_conduction_band_Å3": {"HSE06": -26.5, "DD-r²SCAN": -26.0, "r²SCAN": -25.8}, "slopes_of_the_formation_energy": {"meV_per_%_of_biaxial_strain": {"(0 0 1)": {"HSE06": 8, "DD-r²SCAN": 11, "r²SCAN": 12}}, "meV_per_%_of_strain_under_uniaxial_stress": {"[1 1 0]": {"HSE06": 4, "DD-r²SCAN": 5, "r²SCAN": 6}}}}], "agreement_of_the_methods": "Each of the defect's volumes and slopes has 3 methods. Of the 3 that aren't close to zero, they agree on every sign, and their range is a median 38% of the largest size.", "series_in_HSE06": {"hydrostatic_pressure": {"volume_change_%": [-1.5, 0.0, 1.5], "pressure_GPa": [0.83, 0.0, -0.77], "band_gap_eV": [0.858, 0.734, 0.612], "charge_-1": {"change_in_formation_energy_meV": [-11, 0, 9], "mean_distance_from_Zn_to_its_4_nearest_Sb_Å": [2.618, 2.631, 2.645]}}, "biaxial_strain_on_(0 0 1)": {"strain_%": [-2.0, -1.0, 0.0, 1.0, 2.0], "stress_GPa": [-2.0, -0.96, 0.0, 0.9, 1.73], "volume_change_per_unit_strain": 1.16, "band_gap_eV": [0.836, 0.788, 0.734, 0.565, 0.399], "rise_of_the_valence_top_beyond_its_mean_slope_meV": [84, 40, 0, 73, 143], "what_spin–orbit_coupling_would_add_to_that_rise_meV": [4, 1, 0, -33, -59], "charge_-1": {"change_in_formation_energy_meV": [-102, -49, 0, -66, -130], "mean_distance_from_Zn_to_its_4_nearest_Sb_Å": [2.61, 2.62, 2.631, 2.643, 2.654]}}, "uniaxial_stress_along_[1 1 0]": {"strain_%": [-1.0, 0.0, 1.0], "stress_GPa": [-0.93, 0.0, 0.88], "volume_change_per_unit_strain": 0.56, "band_gap_eV": [0.717, 0.734, 0.653], "rise_of_the_valence_top_beyond_its_mean_slope_meV": [61, 0, 34], "what_spin–orbit_coupling_would_add_to_that_rise_meV": [-27, 0, -6], "charge_-1": {"change_in_formation_energy_meV": [-65, 0, -30], "mean_distance_from_Zn_to_its_4_nearest_Sb_Å": [2.626, 2.631, 2.637]}}}, "run_times": ["HSE06 relaxation and search for lower states of the perfect supercell, in the DFT code (256 atoms): 101 s on one H100.", "HSE06 relaxation and search for lower states, in the DFT code (256 atoms): 104 s on one H100.", "HSE06 relaxations and searches for lower states under strain of the perfect supercell, in the DFT code, 3 runs (256 atoms): 193 to 376 s each on one H100.", "HSE06 relaxations and searches for lower states under strain, in the DFT code (256 atoms): 770 s on one H100.", "DD-r²SCAN relaxation and search for lower states of the perfect supercell, in the DFT code (256 atoms): 137 s on one H100.", "DD-r²SCAN relaxation and search for lower states, in the DFT code (256 atoms): 139 s on one H100.", "r²SCAN relaxation and search for lower states of the perfect supercell, in the DFT code (256 atoms): 336 s on 32 vCPUs (Intel Xeon).", "r²SCAN relaxation and search for lower states, in the DFT code (256 atoms): 618 s on 32 vCPUs (AMD EPYC 9755)."]}